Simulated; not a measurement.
{"formula": "Tl3GdBr6", "space_group": "P2_1/c", "property": "magnetic ground state among collinear orders", "method": {"name": "r²SCAN+rVV10", "program": "dft", "known_error": "On compounds whose moments are Gd's in our tests, it told rightly whether a magnet has a net moment or is an antiferromagnet in 74 of 88, and gave a net moment to 14 of the 68 antiferromagnets. Its competing phases and elements may have used any of our builds. Put on one zero, their energies agreed within 0.13 meV per atom in nine of ten, but about one magnetic run in fifty ended in another state."}, "notes": ["The moments are spins alone, and a site's is that within a sphere whose radius is about 0.4 of its atom's shortest bond.", "The values with spin–orbit coupling rest on a further run, with no atom moved and the spins started along c. All the others leave it out.", "This is the lowest state found from six collinear starts.", "Without spin–orbit coupling, the gap in r²SCAN+rVV10 of a halide of Tl or Pb is typically about 10% too narrow.", "With spin–orbit coupling a gap in r²SCAN+rVV10 is usually too narrow, so it needn't be nearer the real one than the gap without."], "caution": "Some of these results are doubtful; see the notes after them.", "values": {"magnetic_order": "ferromagnetic", "kind_of_order_is_decided_in_this_method": false, "net_moment_μB_per_formula_unit": 7.0, "magnetisation_T": 0.23, "site_moments_μB": {"Gd": 6.97}, "with_spin_orbit": {"sizes_of_spin_moments_μB": {"Gd": 6.94}, "net_spin_moment_μB_per_formula_unit": 6.98}, "without_it_on_the_same_k_points": {"sizes_of_spin_moments_μB": {"Gd": 6.97}, "net_spin_moment_μB_per_formula_unit": 7.0}}, "structure": {"cell": {"a": 7.42, "b": 8.597, "c": 12.618, "beta": 120.27}, "sites": [["Tl", "2a", 0, 0, 0], ["Tl", "4e", 0.1935, 0.0995, 0.7428], ["Gd", "2d", 0.5, 0, 0.5], ["Br", "4e", 0.1321, 0.1587, 0.4503], ["Br", "4e", 0.2812, 0.7155, 0.4236], ["Br", "4e", 0.4184, 0.0626, 0.2606]], "relaxed_in": "r²SCAN+rVV10", "starting_structure": "a guess, made by putting other elements into another crystal's structure, and relaxing or resizing it with learned potentials"}, "ground_state": {"method": "r²SCAN+rVV10", "program": "dft", "energy_above_hull_meV_per_atom": 35}, "notes_on_the_results": {"notes": ["The magnetic order is undecided, since the lowest states are too close to rank with confidence. One of them has opposed spins and no net moment, and the values are for another. The spins lie 7.4 Å or more apart and hardly couple, so they would be paramagnetic at all but the lowest temperatures."]}}